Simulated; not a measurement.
{"formula": "LiLuF4", "space_group": "I4_1/a", "property": "relaxed structure and ground state", "method": {"name": "r²SCAN", "program": "dft", "in_general": "The crystal is relaxed with density functional theory in a plane-wave PAW code, using r²SCAN, a meta-GGA functional, with spin. DFT starts from a learned potential's guess (PET-MAD or PET-OMat) where that lies near the starting structure, and from the starting structure too where the guess goes far. A few collinear magnetic orders are tried wherever a moment survives, and the relaxation keeps the starting symmetry unless such an order lowers it. All this is at 0 K, for perfectly ordered crystals, without zero-point energy, spin–orbit coupling, a Hubbard U or long-range dispersion forces."}, "caution": "Some of these results are doubtful; see the notes after them.", "values": {"volume_Å3_per_atom": 11.43, "density_g_per_cm3": 6.24, "formation_energy_eV_per_atom": -4.008, "cohesive_energy_eV_per_atom": 5.58, "band_gap_eV": 8.05, "least_direct_gap_eV": 8.08, "magnetic_order": "none"}, "structure": {"origin_choice": 2, "cell": {"a": 5.11, "c": 10.509}, "sites": [["Li", "4a", 0, 0.25, 0.125], ["Lu", "4b", 0, 0.25, 0.625], ["F", "16f", 0.1664, 0.033, 0.7943]], "relaxed_in": "r²SCAN", "starting_structure": "a guess, made by putting other elements into another crystal's structure, and relaxing or resizing it with learned potentials", "before_relaxation": {"space_group": "I4_1/a", "origin_choice": 2, "cell": {"a": 5.132, "c": 10.507}, "sites": [["Li", "4a", 0, 0.25, 0.125], ["Lu", "4b", 0, 0.25, 0.625], ["F", "16f", 0.1673, 0.0328, 0.7937]]}}, "notes_on_the_results": {"notes": ["Relaxed LiLuF₄: space group I4_1/a, 12 atoms in the primitive cell, 11.43 Å³ per atom, 6.24 g/cm³", "Neighbours: Li has 4 F at 1.88 Å [LiF₄ tetrahedron, angles 102 to 126°]. Lu has 8 F (4 at 2.20 and 4 at 2.26 Å) [LuF₈ triangular dodecahedron]. F has 1 Li at 1.88 Å and 2 Lu at 2.20 and 2.26 Å. The shortest Li–Lu distance is 3.61 Å, Li–Li 3.66 Å and Lu–Lu 3.66 Å.", "Formation energy: −4.008 eV per atom, from bcc Li (space group Im-3m), hcp Lu (space group P6_3/mmc, ferromagnetic in r²SCAN, unlike the real metal; the moments lower it by about 25 meV per atom) and F₂ molecules.", "r²SCAN puts Lu's filled 4f levels above fluorine's 2p band, so a fluoride's gap can be too narrow in r²SCAN. In our tests two Lu fluorides' gaps lay 1.2 to 1.3 eV under those with Y in place of Lu, against HSE06's 0.2 to 0.3.", "Magnetism: no moments survive from a start with parallel spins.", "Band gap (r²SCAN): 8.05 eV, indirect, from a point near k = (0.53, 0.19, 0) to Γ. The least direct gap is 8.08 eV, at Γ. Here k is in the reciprocal axes of the conventional cell."], "on_the_method": {"caveats": ["r²SCAN puts Lu's filled 4f levels above fluorine's 2p band, so a fluoride's gap can be too narrow in r²SCAN. In our tests two Lu fluorides' gaps lay 1.2 to 1.3 eV under those with Y in place of Lu, against HSE06's 0.2 to 0.3."]}}, "run_times": {"this_calculation": ["The learned potential PET-MAD, first guess at the structure, which DFT may not use (12 atoms): 15 s on 4 vCPUs (Intel Xeon).", "r²SCAN single point, 2 runs (12 atoms): 18 s (75 k-points, spin-polarised) and 24 s (300 k-points) on 4 vCPUs (Intel Xeon).", "r²SCAN relaxation (12 atoms, 75 k-points, 4 steps): 19 s on 4 vCPUs (Intel Xeon).", "r²SCAN single point with band energies, 2 runs (12 atoms, 75 k-points): 12 s (bands at 13 k-points) and 33 s (bands at 81 k-points) on 4 vCPUs (Intel Xeon).", "Together these used 8.1 vCPU-minutes."]}}